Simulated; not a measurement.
{"material": "P4/nmm NaMgAs(001) on P4/nmm SrTiN₂(001)", "family": "junctions of semiconductors and insulators", "design": {"substrate": "SrTiN2", "film": "NaMgAs", "fit": 1}, "method": "One abrupt interface between two stoichiometric slabs in vacuum, at 0 K, with the film strained to the substrate. Indices are on the axes of each space group's standard setting. Each crystal was relaxed beforehand in r²SCAN+rVV10 in VASP. The learned potential PET-MAD ranked its faces and endings, and with D3 chose the arrangement, and but for magnetic metals and some other magnets set the film's thinning and inner displacements and each slab's far face, which DFT holds as they are. r²SCAN+rVV10 in our DFT code (PAW, 480 eV, dipole correction) relaxed up to 6 Å on each side of the interface, and the same atoms of each slab alone, for up to three pairs of endings. The values are those of the pair with the highest work of separation less the cost of its two cuts, which is the potential's less what the bare slabs gain in DFT. Band edges are those of the unstrained bulk crystals in HSE06, plus any spin–orbit shift from r²SCAN in VASP, lined up by the atoms' potentials in each slab's middle, and followed to the interface along any field there.", "check_against_measurements": {"summary": "The valence offsets were compared with published measurements on 103 pairs, whatever face was measured, and the conduction offsets on 40, many of them derived from measured gaps. They were 0.91 and 0.93 eV off (root mean square). Half of the valence offsets were within 0.38 eV, but 19 missed by over 1 eV, and the worst by 3.9 eV. Sorted afterwards, those with a face that is said to be made neutral by a partly filled plane, or with a warning of a field, did no better than predicting no change, and those with a gap of over 6 eV were about 1.2 eV off. The work and the dipole are unchecked. About a fifth of the library was added after this comparison: most of its magnets, ordered alloys and semimetals, every crystal of over 24 atoms, and those with Pr, Nd or a noble gas.", "properties": {"valence offset": {"bar": "missed, with a mean error in a change of 0.92 eV, against a bar of 0.35 and 1.76 for predicting no change", "least_change_taken_as_resolved": "0.95 eV"}, "conduction offset": {"bar": "missed, with a mean error in a change of 0.70 eV, against a bar of 0.35 and 1.42 for predicting no change", "least_change_taken_as_resolved": "0.95 eV"}}}, "warnings": ["Nothing tests how far the two crystals would react in time, or whether this interface could be grown. Other faces, endings or oxygen contents can give very different values."], "substrate": {"formula": "SrTiN2", "space_group": "P4/nmm", "lattice_lengths_A": [3.877, 3.877, 7.692], "face": "(001)", "cells_in_the_ending": 1, "outer_planes_before_relaxing": "SrN, Ti at 1.9 Å, N₂ at 2.6 Å", "on_the_relaxed_bare_face": "each element's outermost atom lies at a depth of 0.0 Å for Sr, 0.1 Å for N and 1.9 Å for Ti", "hse06_gap_eV": 1.92, "r2scan_rvv10_gap_without_spin_orbit_coupling_eV": 1.15, "spin_orbit_coupling_included": true, "bare_ionisation_energy_eV": 3.2, "bare_electron_affinity_eV": 1.28}, "film": {"formula": "NaMgAs", "space_group": "P4/nmm", "lattice_lengths_A": [4.365, 4.365, 7.084], "face": "(001)", "cells_in_the_ending": 1, "outer_planes_before_relaxing": "Na, As at 1.0 Å, Mg₂ at 2.6 Å", "on_the_relaxed_bare_face": "each element's outermost atom lies at a depth of 0.0 Å for Na, 0.9 Å for As and 2.5 Å for Mg", "note": "The lattice lengths are the unstrained crystal's, and the bare levels the strained film's.", "hse06_gap_eV": 1.76, "r2scan_rvv10_gap_without_spin_orbit_coupling_eV": 1.73, "spin_orbit_coupling_included": true, "bare_ionisation_energy_eV": 3.15, "bare_electron_affinity_eV": 1.39}, "fit": "4 cells of NaMgAs(001) on 5 of SrTiN₂(001), with [010] along [120], in 75.2 Å² and 192 atoms; the film is strained by −0.7% and −0.7% in the plane and +0.5% along its normal", "values": {"valence_offset_eV": 0.39, "conduction_offset_eV": 0.23, "work_of_separation_J_per_m2": 0.54, "shortest_distance_across_A": 2.43, "interface_dipole_eV": 0.34, "alignment": "staggered (type II), with the lower conduction edge in SrTiN₂ and the higher valence edge in NaMgAs"}, "standard_errors": {}, "definitions": {"valence_offset_eV": "The film's valence edge less the substrate's.", "conduction_offset_eV": "The film's conduction edge less the substrate's.", "work_of_separation_J_per_m2": "The energy to part the interface into two relaxed slabs, with the film still strained.", "shortest_distance_across_A": "The shortest distance between an atom of the substrate and one of the film.", "interface_dipole_eV": "How far joining raises the film's levels against the substrate's, from where a common vacuum level puts them."}, "search": ["the learned potential PET-MAD, with D3's dispersion, relaxed 32 placings, and has a work of separation of 0.63 J/m² for this one", "SrTiN₂ ends, before relaxing and in one cell of its face, in SrN, Ti at 1.9 Å, N₂ at 2.6 Å", "NaMgAs ends, before relaxing and in one cell of its face, in Na, As at 1.0 Å, Mg₂ at 2.6 Å"], "other_endings": [], "bonding": "shortest distance across 2.43 Å (Na–N, the film's atom first); contacts within 1.17 times their covalent radii and 0.7 Å of both atoms' shortest: Na–N 5.3 per nm² at 2.43–2.44 Å, As–Sr 1.3 per nm² at 3.42 Å", "structure": {"cell_A": [[3.877, 7.754, 0.0], [-7.754, 3.877, 0.0], [0.0, 0.0, 56.0]], "symbols": "Sr N Ti N N Ti N Sr Sr N Ti N N Ti N Sr Sr N Ti N N Ti N Sr Sr N Ti N N Ti N Sr Sr N Ti N N Ti N Sr Sr N Ti N N Ti N Sr Sr N Ti N N Ti N Sr Sr N Ti N N Ti N Sr Sr N Ti N N Ti N Sr Sr N Ti N N Ti N Sr Sr N Ti N N Ti N Sr Sr N Ti N N Ti N Sr Sr N Ti N N Ti N Sr Sr N Ti N N Ti N Sr Sr N Ti N N Ti N Sr Na As Mg Mg As Na Na As Mg Mg As Na Na As Mg Mg As Na Na As Mg Mg As Na Na As Mg Mg As Na Na As Mg Mg As Na Na As Mg Mg As Na Na As Mg Mg As Na Na As Mg Mg As Na Na As Mg Mg As Na Na As Mg Mg As Na Na As Mg Mg As Na", "substrate_atoms": 120, "positions_from_the_learned_potential_A": [[-3.87, 5.82, 6.94], [-1.93, 3.88, 7.1], [-1.94, 3.88, 8.91], [-3.88, 3.88, 9.57], [-1.94, 5.82, 9.58], [-3.88, 5.82, 10.23], [-3.88, 5.82, 12.06], [-1.94, 3.88, 12.17], [-3.88, 5.82, 14.66], [-1.94, 3.88, 14.76], [-1.94, 3.88, 16.59], [-3.88, 3.88, 17.26], [-1.94, 5.82, 17.26], [-3.88, 5.82, 17.92], [-3.88, 5.82, 19.75], [-1.94, 3.88, 19.86], [-3.88, 5.82, 22.35], [-1.94, 3.88, 22.45], [-1.93, 3.9, 24.29], [-3.9, 3.9, 24.87], [-1.94, 5.82, 25.09], [-3.92, 5.8, 25.63], [-4.01, 5.73, 27.44], [-2.1, 3.94, 27.64], [-3.87, 9.7, 6.94], [-1.93, 7.75, 7.1], [-1.94, 7.76, 8.91], [-3.88, 7.76, 9.57], [-1.94, 9.7, 9.58], [-3.88, 9.69, 10.23], [-3.88, 9.69, 12.06], [-1.94, 7.75, 12.17], [-3.88, 9.69, 14.66], [-1.94, 7.75, 14.76], [-1.94, 7.75, 16.59], [-3.88, 7.75, 17.26], [-1.94, 9.69, 17.26], [-3.88, 9.69, 17.92], [-3.88, 9.69, 19.75], [-1.94, 7.75, 19.86], [-3.88, 9.69, 22.35], [-1.94, 7.75, 22.45], [-1.94, 7.74, 24.28], [-3.88, 7.73, 24.93], [-1.96, 9.68, 24.87], [-3.86, 9.66, 25.62], [-3.79, 9.57, 27.44], [-1.79, 7.66, 27.61], [0.01, 1.94, 6.94], [-5.81, 3.88, 7.1], [-5.81, 3.88, 8.91], [-0.0, 0.0, 9.57], [-5.82, 5.82, 9.58], [-0.0, 1.94, 10.23], [-0.0, 1.94, 12.06], [-5.82, 3.88, 12.17], [-0.0, 1.94, 14.66], [-5.82, 3.88, 14.76], [-5.82, 3.88, 16.59], [0.0, 0.0, 17.26], [-5.82, 5.82, 17.26], [-0.0, 1.94, 17.92], [-0.0, 1.94, 19.75], [-5.82, 3.88, 19.86], [-0.0, 1.94, 22.35], [-5.82, 3.88, 22.45], [-5.84, 3.89, 24.29], [-0.0, 0.01, 25.09], [-5.85, 5.83, 24.92], [-0.01, 1.99, 25.62], [-0.08, 2.08, 27.44], [-5.89, 3.72, 27.65], [0.01, 5.82, 6.94], [-5.81, 7.75, 7.1], [-5.81, 7.76, 8.91], [-0.0, 3.88, 9.57], [1.93, 5.82, 9.58], [-0.0, 5.82, 10.23], [-0.0, 5.82, 12.06], [1.94, 3.88, 12.17], [-0.0, 5.82, 14.66], [1.94, 3.88, 14.76], [1.94, 3.88, 16.59], [-0.0, 3.88, 17.26], [1.94, 5.82, 17.26], [-0.0, 5.82, 17.92], [-0.0, 5.82, 19.75], [1.94, 3.88, 19.86], [-0.0, 5.82, 22.35], [1.94, 3.88, 22.45], [1.94, 3.88, 24.27], [0.0, 3.92, 24.91], [1.97, 5.81, 24.92], [0.05, 5.83, 25.62], [0.14, 5.91, 27.44], [-5.81, 7.76, 27.59], [-3.87, 1.94, 6.94], [1.94, 7.75, 7.1], [1.94, 7.76, 8.91], [-0.0, 7.76, 9.57], [-1.94, 1.94, 9.58], [-3.88, 1.94, 10.23], [-0.0, 9.69, 12.06], [1.94, 7.75, 12.17], [-0.0, 9.69, 14.66], [1.94, 7.75, 14.76], [1.94, 7.75, 16.59], [-0.0, 7.75, 17.26], [-1.94, 1.94, 17.26], [-0.0, 9.69, 17.92], [-0.0, 9.69, 19.75], [1.94, 7.75, 19.86], [-0.0, 9.69, 22.35], [1.94, 7.75, 22.45], [1.96, 7.75, 24.29], [0.01, 7.74, 24.88], [-1.92, 1.96, 24.88], [-3.88, 1.94, 25.52], [-3.88, 1.94, 27.29], [2.03, 7.91, 27.61], [-5.78, 7.78, 49.06], [-4.81, 4.87, 48.13], [-6.75, 5.84, 46.57], [-3.84, 6.81, 46.56], [-5.78, 7.78, 45.02], [-4.8, 4.87, 44.01], [-5.77, 7.78, 42.09], [-4.8, 4.87, 41.05], [-6.74, 5.84, 39.49], [-3.83, 6.81, 39.49], [-5.77, 7.78, 37.94], [-4.8, 4.87, 36.89], [-5.77, 7.78, 34.97], [-4.78, 4.85, 33.93], [-6.74, 5.81, 32.49], [-3.8, 6.83, 32.49], [-5.79, 7.78, 30.93], [-4.44, 5.42, 29.82], [-7.72, 3.91, 49.06], [-2.87, 8.75, 48.13], [-4.81, 9.72, 46.57], [-5.78, 2.94, 46.56], [-7.71, 3.91, 45.02], [-2.86, 8.75, 44.01], [-7.71, 3.9, 42.09], [-2.86, 8.75, 41.05], [-4.8, 9.72, 39.49], [-5.77, 2.94, 39.49], [-7.71, 3.9, 37.94], [-2.86, 8.75, 36.89], [-7.71, 3.9, 34.97], [-2.83, 8.79, 33.93], [2.93, 5.89, 32.48], [-5.72, 2.94, 32.31], [-7.71, 3.9, 30.86], [-3.44, 9.11, 29.82], [-1.9, 5.84, 49.06], [-0.93, 2.94, 48.13], [-2.87, 3.9, 46.57], [0.04, 4.87, 46.56], [-1.9, 5.84, 45.02], [-0.92, 2.94, 44.01], [-1.89, 5.84, 42.09], [-0.92, 2.94, 41.05], [-2.86, 3.91, 39.49], [0.05, 4.87, 39.49], [-1.89, 5.84, 37.94], [-0.92, 2.94, 36.89], [-1.89, 5.84, 34.97], [-0.96, 2.91, 33.93], [-2.87, 3.86, 32.32], [-0.0, 4.87, 32.49], [-1.91, 5.85, 30.86], [-0.4, 2.55, 29.82], [-3.84, 1.97, 49.06], [1.0, 6.81, 48.13], [-0.94, 7.78, 46.57], [-1.9, 1.0, 46.56], [-3.84, 1.97, 45.02], [1.02, 6.81, 44.01], [-3.83, 1.97, 42.09], [1.02, 6.81, 41.05], [-0.92, 7.78, 39.49], [-1.89, 1.0, 39.49], [-3.83, 1.97, 37.94], [1.02, 6.81, 36.89], [-3.83, 1.97, 34.97], [0.98, 6.85, 33.93], [-0.92, 7.84, 32.3], [-1.95, 1.01, 32.31], [-3.83, 1.99, 30.66], [0.61, 6.24, 29.81]], "relaxed_positions_A": [[-3.87, 5.82, 6.94], [-1.93, 3.88, 7.1], [-1.94, 3.88, 8.91], [-3.88, 3.88, 9.57], [-1.94, 5.82, 9.58], [-3.88, 5.82, 10.23], [-3.88, 5.82, 12.06], [-1.94, 3.88, 12.17], [-3.88, 5.82, 14.66], [-1.94, 3.88, 14.76], [-1.94, 3.88, 16.59], [-3.88, 3.88, 17.26], [-1.94, 5.82, 17.26], [-3.88, 5.82, 17.92], [-3.88, 5.82, 19.75], [-1.94, 3.88, 19.86], [-3.88, 5.82, 22.35], [-1.94, 3.88, 22.45], [-1.93, 3.89, 24.28], [-3.89, 3.9, 24.89], [-1.94, 5.82, 25.05], [-3.92, 5.81, 25.62], [-3.98, 5.75, 27.44], [-2.07, 3.95, 27.56], [-3.87, 9.7, 6.94], [-1.93, 7.75, 7.1], [-1.94, 7.76, 8.91], [-3.88, 7.76, 9.57], [-1.94, 9.7, 9.58], [-3.88, 9.69, 10.23], [-3.88, 9.69, 12.06], [-1.94, 7.75, 12.17], [-3.88, 9.69, 14.66], [-1.94, 7.75, 14.76], [-1.94, 7.75, 16.59], [-3.88, 7.75, 17.26], [-1.94, 9.69, 17.26], [-3.88, 9.69, 17.92], [-3.88, 9.69, 19.75], [-1.94, 7.75, 19.86], [-3.88, 9.69, 22.35], [-1.94, 7.75, 22.45], [-1.94, 7.74, 24.28], [-3.88, 7.73, 24.93], [-1.95, 9.68, 24.89], [-3.86, 9.65, 25.62], [-3.8, 9.59, 27.44], [-1.8, 7.67, 27.56], [0.01, 1.94, 6.94], [-5.81, 3.88, 7.1], [-5.81, 3.88, 8.91], [-0.0, 0.0, 9.57], [-5.82, 5.82, 9.58], [-0.0, 1.94, 10.23], [0.0, 1.94, 12.06], [-5.82, 3.88, 12.17], [0.0, 1.94, 14.66], [-5.82, 3.88, 14.76], [-5.82, 3.88, 16.59], [0.0, 0.0, 17.26], [-5.82, 5.82, 17.26], [0.0, 1.94, 17.92], [0.0, 1.94, 19.75], [-5.82, 3.88, 19.86], [0.0, 1.94, 22.35], [-5.82, 3.88, 22.45], [-5.83, 3.88, 24.28], [0.0, 0.0, 25.05], [-5.84, 5.82, 24.93], [-0.01, 1.98, 25.62], [-0.07, 2.05, 27.44], [-5.89, 3.75, 27.56], [0.01, 5.82, 6.94], [-5.81, 7.75, 7.1], [-5.81, 7.76, 8.91], [-0.0, 3.88, 9.57], [1.93, 5.82, 9.58], [-0.0, 5.82, 10.23], [0.0, 5.82, 12.06], [1.94, 3.88, 12.17], [0.0, 5.82, 14.66], [1.94, 3.88, 14.76], [1.94, 3.88, 16.59], [0.0, 3.88, 17.26], [1.94, 5.82, 17.26], [0.0, 5.82, 17.92], [0.0, 5.82, 19.75], [1.94, 3.88, 19.86], [0.0, 5.82, 22.35], [1.94, 3.88, 22.45], [1.94, 3.88, 24.27], [0.01, 3.9, 24.93], [1.96, 5.81, 24.93], [0.04, 5.83, 25.62], [0.11, 5.89, 27.44], [-5.81, 7.76, 27.56], [-3.87, 1.94, 6.94], [1.94, 7.75, 7.1], [1.94, 7.76, 8.91], [-0.0, 7.76, 9.57], [-1.94, 1.94, 9.58], [-3.88, 1.94, 10.23], [0.0, 9.69, 12.06], [1.94, 7.75, 12.17], [0.0, 9.69, 14.66], [1.94, 7.75, 14.76], [1.94, 7.75, 16.59], [0.0, 7.75, 17.26], [-1.94, 1.94, 17.26], [0.0, 9.69, 17.92], [0.0, 9.69, 19.75], [1.94, 7.75, 19.86], [0.0, 9.69, 22.35], [1.94, 7.75, 22.45], [1.95, 7.75, 24.28], [0.01, 7.74, 24.89], [-1.92, 1.95, 24.9], [-3.88, 1.94, 25.53], [-3.88, 1.94, 27.3], [2.02, 7.9, 27.56], [-5.8, 7.78, 49.18], [-4.83, 4.87, 48.26], [-6.77, 5.84, 46.69], [-3.86, 6.81, 46.69], [-5.8, 7.78, 45.15], [-4.82, 4.87, 44.14], [-5.79, 7.77, 42.22], [-4.82, 4.87, 41.17], [-6.76, 5.84, 39.62], [-3.85, 6.81, 39.62], [-5.79, 7.78, 38.06], [-4.82, 4.87, 37.01], [-5.79, 7.77, 35.1], [-4.8, 4.85, 34.05], [-6.75, 5.8, 32.56], [-3.82, 6.82, 32.56], [-5.8, 7.77, 30.98], [-4.43, 5.41, 29.82], [-7.74, 3.9, 49.18], [-2.89, 8.74, 48.26], [-4.84, 9.71, 46.69], [-5.8, 2.93, 46.69], [-7.74, 3.9, 45.15], [-2.88, 8.75, 44.14], [-7.73, 3.9, 42.22], [-2.88, 8.74, 41.17], [-4.82, 9.71, 39.62], [-5.79, 2.93, 39.62], [-7.73, 3.9, 38.06], [-2.88, 8.75, 37.01], [-7.73, 3.9, 35.1], [-2.86, 8.77, 34.05], [2.92, 5.87, 32.56], [-5.75, 2.92, 32.42], [-7.73, 3.89, 30.94], [-3.45, 9.14, 29.81], [-1.92, 5.84, 49.18], [-0.96, 2.93, 48.26], [-2.9, 3.9, 46.69], [0.01, 4.87, 46.69], [-1.92, 5.84, 45.15], [-0.94, 2.93, 44.14], [-1.91, 5.84, 42.22], [-0.94, 2.93, 41.17], [-2.88, 3.9, 39.62], [0.03, 4.87, 39.62], [-1.91, 5.84, 38.06], [-0.94, 2.93, 37.01], [-1.91, 5.84, 35.1], [-0.96, 2.9, 34.05], [-2.89, 3.86, 32.42], [-0.01, 4.85, 32.56], [-1.92, 5.84, 30.95], [-0.4, 2.52, 29.81], [-3.86, 1.96, 49.18], [0.98, 6.81, 48.26], [-0.96, 7.77, 46.69], [-1.92, 0.99, 46.69], [-3.86, 1.96, 45.15], [0.99, 6.81, 44.14], [-3.85, 1.96, 42.22], [0.99, 6.81, 41.17], [-0.94, 7.78, 39.62], [-1.91, 0.99, 39.62], [-3.85, 1.96, 38.06], [0.99, 6.81, 37.01], [-3.85, 1.96, 35.1], [0.97, 6.83, 34.05], [-0.94, 7.82, 32.41], [-1.95, 0.99, 32.42], [-3.85, 1.96, 30.8], [0.58, 6.23, 29.8]], "largest_force_eV_per_A": 0.053}, "run_times": ["structure search with the learned potential PET-MAD and D3 (192 atoms): 385 s on 16 vCPUs (AMD EPYC).", "r²SCAN+rVV10 potentials and edges of a bulk crystal in our DFT code, 2 runs (6 to 8 atoms): 4 to 14 s each on 16 vCPUs (AMD EPYC).", "HSE06 band edges of a bulk crystal in our DFT code, 2 runs (6 to 8 atoms): 4 to 12 s each on 16 vCPUs (AMD EPYC).", "r²SCAN+rVV10 relaxation of a slab in our DFT code, 3 runs (72 to 192 atoms): 76 to 889 s each on 16 vCPUs (Intel Xeon).", "r²SCAN+rVV10 single point of a slab in our DFT code (192 atoms): 393 s on 60 vCPUs (Intel Xeon).", "r²SCAN+rVV10 single point of a slab in our DFT code, 2 runs (72 to 120 atoms): 72 to 113 s each on 16 vCPUs (Intel Xeon)."]}